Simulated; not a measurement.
{"film": "amorphous In–Al–Zn oxide (In:Al:Zn = 3:1:2)", "defect": "an oxygen vacancy", "series": "Oxygen vacancies in amorphous In–Al–Zn oxide (In:Al:Zn = 3:1:2), from site to site", "method": "Plane-wave PAW DFT in our DFT code, at the one k-point (¼, ¼, ¼) and at the film's own fixed lattice. r²SCAN found the structures, with the middle of a smooth cutoff at 330 eV in the searches and then at 540 eV. HSE06, DD-PBE0 and HISS are single points at those structures, at 510 eV. DD-PBE0 has 1/ε∞ = 0.274 of exact exchange, by the film's calculated ε∞, and HISS is a double range-separated hybrid. An even number of electrons was relaxed without spin, and then tested for a lower magnetic state in r²SCAN, but in the hybrids only at saddles with a narrow gap. \"HSE06, relaxed\" is no single point, but has each structure converged again in HSE06. At each charge DFT relaxed starting structures about the site, and for a full shell that stayed there a learned potential proposed more. The lowest form at the site was taken, which needn't be the lowest in the cell. Where hops were searched, it then settled, step by step, into any lower minimum that it reaches with its electrons kept, either over less than 0.2 eV or, if that minimum is no hop away, by a way no higher than its lowest hop. Values are for the settled form unless they say otherwise. A vacancy lies at that O site of the perfect film which is left over when all O are matched to those by the least movement, so it can move while trapped electrons stay on some of the same metals. An ionised one often settles at another site, and its main level then includes that move. Annealing, which wasn't done, would let an ionised one find lower sites and the glass close up further about it, and so raise its levels. Where no other start held two electrons, some moved metals or an O by 1 to 3 Å to make room for them, and how fast such a form arises is unknown. A hop moves an O or H by over 1.5 Å to another site, or changes what an H is bonded to. It keeps any trapped electrons at every minimum and saddle on its way, and in r²SCAN has a barrier back of at least 0.15 eV. Its barrier is r²SCAN's highest saddle over the start, with no zero-point energy or correction for images. Where it has several, those within 0.1 eV of that one were tested too, and some lower ones, as where its prefactor is large. Its rate adds the waiting time over any of them that lengthens the wait by a quarter or more in some method. An untested one may still be the slowest. A rate is along that one way, and counts no time in any minimum but the start. A hop's end may fall further. A single hop may be undone, so these aren't the activation energies of diffusion. Climbing-image nudged elastic bands (NEBs) ran towards the likeliest neighbouring minima. A saddle was sought at each hump, and any that converged was relaxed down both sides, until saddles, or NEBs with no hump, joined the two ends, or a few rounds had run. The lowest hops found are given, with each sort of end in turn. Rates are from harmonic transition-state theory with quantum modes and no thermal expansion, times Skodje and Truhlar's tunnelling factor for a parabolic barrier. A prefactor is one saddle's rate divided by exp(−barrier/kT), so it includes the zero-point energy, which the barrier leaves out. Every method's rate has r²SCAN's prefactor, in which any other mode within 15 cm⁻¹ of zero counts as 15. The modes are the whole cell's, at the lower cutoff. Structures and charges are r²SCAN's. A metal counts as bonded to O and to H within 2.65 and 2.45 Å for In, 2.35 and 2.2 Å for Al and 2.5 and 2.25 Å for Zn. A bond to O is broken or made if it passes that by 0.15 Å on both sides. Coordinates are in Å from the O, the vacant site, the H or the middle of two H.", "film's_making": "The film is modelled by 6 cubic and periodic cells of 154 atoms, with no surface and no hydrogen of their own. They're fully oxidised (In at +3, Al at +3, Zn at +2), so no cation dopes them, and they have no carriers. A learned potential cooled each from a melt, at 30 K/ps from 1,900 to 700 K, at no pressure. Its cations began mixed at random, and cells so small can't show whether they would separate. r²SCAN relaxed the cells to zero pressure, though a cube keeps a shear stress, mostly of 1 to 2 GPa, and aged them: it put a vacancy (neutral, and +2) or a proton at each O, or a hydride beside each metal atom, relaxed, undid that and relaxed again, and kept forms that were over 0.04 eV lower with no O–O or metal–metal bond. A wider search can still find lower ones. A sputtered or ALD film isn't made so, and its structure may differ.", "known_errors": "A random sample of defects was repeated, across some tens of amorphous oxides of In or Sn with various other cations. At the same structures, 55 r²SCAN barriers differed in VASP by 0.04 eV (root mean square; 5% of their mean). Against the RPA at the same structures, 227 barriers differed by 14% of their mean in r²SCAN, 8% in HSE06, 7% in DD-PBE0 and 18% in HISS (root mean squares). On average r²SCAN's were 7% lower, and HISS's 7% higher. The following tests are of the same methods in amorphous In–Ga–Zn oxides, and not in this film. At 34 sites r²SCAN's search was repeated with twice the effort and another seed. Of their 50 lowest barriers, 37 stayed within 0.05 eV. The rest moved by a median of 24%, and three several-fold, mostly as the defect began in another form. At the full cutoff and with opposite finite differences, 12 hops' r²SCAN prefactors moved by 0.08 of a decade (root mean square; 20%), but the harmonic approximation itself wasn't tested. Converged again in cells eight times as large, in r²SCAN at the lower cutoff, 61 barriers moved by 0.10 eV (root mean square; 12% of their mean), and most where the defect rearranges the film widely. Nine more had saddles whose filled level lay over r²SCAN's conduction edge or within 0.3 eV of it, and at least four of those ionised. Even with their electrons kept at the defect, the nine fell by 25% on average (17% in HSE06 at those structures), and two by over 75%. ", "lab_check": "Nothing that this method gives for defects in this film has been checked against measurements. Against six measured amorphous oxides with Sn or Mg, HSE06's gaps were on average 31% too narrow, and HISS's and DD-PBE0's 12 and 15% off (root mean squares). What follows is of the same method in oxides of In, Ga and Zn alone. We found no measured barrier or rate that is known to be this defect's, so these values are unchecked. Models of films' anneals and transistors' drift that were built on like calculations have missed their tests against measurements.", "cell": {"atoms": "In33 Al11 Zn22 O88", "side_Å": 12.57, "film's_density_g/cm³": 5.88}, "site": "cell 3, site 69 (In3Zn), an O that was chosen at random, apart from its cell's others", "charges": [{"charge": "+2", "start": {"vacant_O_site_in_the_perfect_film": {"its_metals_(and_how_many_O_each_has)": "Zn at 2.06 Å (4 O), In at 2.10 Å (5 O), In at 2.16 Å (5 O), In at 2.39 Å (6 O)", "Bader_charge_e": -1.28, "electron's_potential_energy_over_the_mean_at_O_eV": -0.42}}, "search": "11 relaxations at neighbouring places, 22 NEBs and 16 saddles", "hops": [{"hop": "the vacancy moves", "saddles_on_the_way": 4, "at_the_highest": "a rearrangement on the way", "film's_change": {"furthest_move": "O by 2.56 Å", "move_over_0.5_Å": "12 O, 3 In and 7 Zn", "bonds_broken": "5 In–O and 6 Zn–O", "bonds_made": "5 In–O and 7 Zn–O"}, "saddle": {"its_unstable_mode_moves_most": "O", "moving_O's_metals": "Al at 1.76 Å (4 O), Zn at 1.98 Å (5 O), In at 2.15 Å (5 O)", "atoms_within_3.5_Å_of_the_moving_O_xyz": "O 0.00 0.00 0.00; Al 0.07 -1.17 -1.31; Zn -1.44 1.36 0.00; In 1.93 0.70 0.64; O -0.74 -2.48 -0.37; O 1.93 -1.20 1.53; In 0.23 -2.21 1.64; O 1.63 -1.71 -1.80; O -0.30 2.99 0.27; O -2.93 -0.22 -0.73; O -1.28 1.94 -1.98; O 2.16 1.99 -0.97; O -0.86 -1.06 -2.83; Zn -2.62 -1.94 -0.15; O 1.68 1.85 2.35", "imaginary_wavenumber_cm⁻¹": 42}, "end": {"metals_about_the_emptied_site": "In2Zn"}, "end_over_the_start_eV": {"r²SCAN": -1.21, "HSE06": -1.39, "DD-PBE0": -1.39, "HISS": -1.45, "HSE06, relaxed": -1.39}, "barrier_eV": {"r²SCAN": 0.76, "HSE06": 0.68, "DD-PBE0": 0.68, "HISS": 0.65, "HSE06, relaxed": 0.67}, "barrier's_range_across_methods": {"eV": 0.11, "percent_of_their_mean": 16}, "zero-point_change_eV": 0.01, "rates": {"100 °C": {"prefactor_THz": 0.88, "log10_of_the_rate_per_second": {"r²SCAN": 1.7, "HSE06": 2.8, "DD-PBE0": 2.8, "HISS": 3.2, "HSE06, relaxed": 2.9}, "range_in_decades": 1.5}, "250 °C": {"prefactor_THz": 0.94, "log10_of_the_rate_per_second": {"r²SCAN": 4.7, "HSE06": 5.5, "DD-PBE0": 5.5, "HISS": 5.7, "HSE06, relaxed": 5.5}, "range_in_decades": 1.1}, "400 °C": {"prefactor_THz": 0.97, "log10_of_the_rate_per_second": {"r²SCAN": 6.3, "HSE06": 6.9, "DD-PBE0": 6.9, "HISS": 7.1, "HSE06, relaxed": 6.9}, "range_in_decades": 0.8}}}, {"hop": "the vacancy moves", "saddles_on_the_way": 2, "film's_change": {"furthest_move": "O by 3.25 Å", "move_over_0.5_Å": "6 O, 2 In, 3 Zn and 1 Al", "bonds_broken": "5 In–O and 5 Zn–O", "bonds_made": "5 In–O, 1 Al–O and 6 Zn–O"}, "saddle": {"its_unstable_mode_moves_most": "O", "moving_O's_metals": "In at 1.98 Å (4 O), In at 2.04 Å (5 O), Zn at 2.05 Å (4 O)", "atoms_within_3.5_Å_of_the_moving_O_xyz": "O 0.00 0.00 0.00; In 1.52 1.22 0.35; In -1.35 -1.10 1.06; Zn -1.20 0.79 -1.47; Zn 0.79 -1.58 -1.84; O 0.33 0.23 -2.54; O -2.27 -0.77 -1.08; O 1.75 0.47 2.30; O -0.22 -1.52 2.79; O 1.33 2.62 -1.42; Al 1.53 -1.22 2.88", "imaginary_wavenumber_cm⁻¹": 116}, "end": {"metals_about_the_emptied_site": "In2Zn"}, "end_over_the_start_eV": {"r²SCAN": -0.38, "HSE06": -0.51, "DD-PBE0": -0.51, "HISS": -0.58, "HSE06, relaxed": -0.5}, "barrier_eV": {"r²SCAN": 0.89, "HSE06": 0.77, "DD-PBE0": 0.76, "HISS": 0.68, "HSE06, relaxed": 0.76}, "barrier's_range_across_methods": {"eV": 0.21, "percent_of_their_mean": 28}, "zero-point_change_eV": 0.02, "other_saddles_that_slow_it": [{"over_r²SCAN's_highest_eV": {"r²SCAN": -0.13, "HSE06": -0.09, "DD-PBE0": -0.08, "HISS": -0.03}, "imaginary_wavenumber_cm⁻¹": 42, "zero-point_change_eV": 0.01, "prefactor_THz": {"100 °C": 0.88, "250 °C": 0.94, "400 °C": 0.97}}], "rates": {"100 °C": {"prefactor_THz": 1.2, "log10_of_the_rate_per_second": {"r²SCAN": 0.0, "HSE06": 1.7, "DD-PBE0": 1.8, "HISS": 2.7, "HSE06, relaxed": 1.8}, "range_in_decades": 2.7}, "250 °C": {"prefactor_THz": 1.3, "log10_of_the_rate_per_second": {"r²SCAN": 3.5, "HSE06": 4.6, "DD-PBE0": 4.7, "HISS": 5.4, "HSE06, relaxed": 4.8}, "range_in_decades": 1.9}, "400 °C": {"prefactor_THz": 1.4, "log10_of_the_rate_per_second": {"r²SCAN": 5.4, "HSE06": 6.3, "DD-PBE0": 6.3, "HISS": 6.8, "HSE06, relaxed": 6.4}, "range_in_decades": 1.4}}, "notes": ["Its rates count the other saddle given too, while the barrier and the prefactor beside them are those of r²SCAN's highest alone. A height over it is from single points at both saddles, as the search left them, with spin tested only at a narrow gap. Relaxed HSE06 takes HSE06's."]}, {"hop": "the vacancy moves", "saddles_on_the_way": 3, "film's_change": {"furthest_move": "O by 2.91 Å", "move_over_0.5_Å": "8 O, 2 In, 2 Zn and 1 Al", "bonds_broken": "5 In–O and 1 Zn–O", "bonds_made": "6 In–O, 1 Al–O and 4 Zn–O"}, "saddle": {"its_unstable_mode_moves_most": "O", "moving_O's_metals": "Zn at 1.93 Å (4 O), In at 2.05 Å (5 O), In at 2.43 Å (6 O), In at 2.58 Å (6 O)", "atoms_within_3.5_Å_of_the_moving_O_xyz": "O 0.00 0.00 0.00; Zn 0.62 -0.36 -1.79; In -0.69 1.89 0.40; In 0.59 -2.22 0.80; In -2.03 -1.38 -0.80; O -0.23 -2.18 -1.44; O -1.26 -1.55 1.71; O 0.50 1.41 -2.60; O -1.41 1.34 2.36; O 2.50 -2.16 -0.08; Al -1.50 -0.34 2.98; In 3.38 -0.33 0.00; O -1.95 2.33 -1.57; O 0.45 3.38 -0.40", "imaginary_wavenumber_cm⁻¹": 135}, "end": {"metals_about_the_emptied_site": "In3Zn"}, "end_over_the_start_eV": {"r²SCAN": 0.08, "HSE06": 0.09, "DD-PBE0": 0.12, "HISS": 0.22, "HSE06, relaxed": 0.08}, "barrier_eV": {"r²SCAN": 0.89, "HSE06": 0.89, "DD-PBE0": 0.91, "HISS": 1.0, "HSE06, relaxed": 0.88}, "barrier's_range_across_methods": {"eV": 0.12, "percent_of_their_mean": 13}, "zero-point_change_eV": -0.03, "other_saddles_that_slow_it": [{"over_r²SCAN's_highest_eV": {"r²SCAN": 0.0, "HSE06": -0.1, "DD-PBE0": -0.13, "HISS": -0.26}, "imaginary_wavenumber_cm⁻¹": 93, "zero-point_change_eV": 0.01, "prefactor_THz": {"100 °C": 1.8, "250 °C": 1.9, "400 °C": 1.9}}], "rates": {"100 °C": {"prefactor_THz": 3.2, "log10_of_the_rate_per_second": {"r²SCAN": 0.1, "HSE06": 0.5, "DD-PBE0": 0.2, "HISS": -1.0, "HSE06, relaxed": 0.6}, "range_in_decades": 1.6}, "250 °C": {"prefactor_THz": 2.9, "log10_of_the_rate_per_second": {"r²SCAN": 3.5, "HSE06": 3.8, "DD-PBE0": 3.6, "HISS": 2.8, "HSE06, relaxed": 3.9}, "range_in_decades": 1.1}, "400 °C": {"prefactor_THz": 2.8, "log10_of_the_rate_per_second": {"r²SCAN": 5.4, "HSE06": 5.7, "DD-PBE0": 5.6, "HISS": 4.9, "HSE06, relaxed": 5.8}, "range_in_decades": 0.8}}, "notes": ["Its rates count the other saddle given too, while the barrier and the prefactor beside them are those of r²SCAN's highest alone. A height over it is from single points at both saddles, as the search left them, with spin tested only at a narrow gap. Relaxed HSE06 takes HSE06's."]}]}, {"charge": "0", "start": {"vacant_O_site_in_the_perfect_film": {"its_metals_(and_how_many_O_each_has)": "Zn at 2.06 Å (4 O), In at 2.10 Å (5 O), In at 2.16 Å (5 O), In at 2.39 Å (6 O)", "Bader_charge_e": -1.28, "electron's_potential_energy_over_the_mean_at_O_eV": -0.42}, "trapped_electrons": {"of_the_highest_filled_level": "In with 4 O has 15% (and gains 0.57 e), In with 3 O has 15% (and gains 0.57 e)", "closest_of_those_metals": "In–In at 3.20 Å, against 4.02 in the perfect film"}}, "search": "12 relaxations at neighbouring places, 14 NEBs and 15 saddles", "ionising": "It can give electrons to the conduction band. In r²SCAN the lowest such way found has its top 0.85 eV over the start. That is only an upper bound, and has no rate, since the band lies well over its true edge at this k-point. That way is lower than any hop that was found at this charge, so in r²SCAN it would probably ionise first.", "hops": [{"hop": "the vacancy moves", "saddles_on_the_way": 1, "film's_change": {"furthest_move": "O by 2.95 Å", "move_over_0.5_Å": "1 O and 1 Zn", "bonds_broken": "1 In–O and 1 Zn–O", "bonds_made": "2 In–O"}, "saddle": {"its_unstable_mode_moves_most": "O", "moving_O's_metals": "Zn at 1.86 Å (3 O), In at 2.19 Å (5 O), In at 2.25 Å (5 O), In at 2.65 Å (6 O)", "atoms_within_3.5_Å_of_the_moving_O_xyz": "O 0.00 0.00 0.00; Zn 0.55 0.34 -1.75; In 0.45 -1.86 1.08; In -0.74 2.03 0.59; O -1.51 -1.15 1.79; In -2.46 -0.77 -0.61; O -2.38 1.26 -0.43; In 2.74 0.18 0.31; O 2.27 -1.89 -0.01; O -0.10 1.90 -2.55; O 1.83 -0.70 -2.65; O -1.61 1.71 2.49", "imaginary_wavenumber_cm⁻¹": 237}, "end": {"trapped_electrons": {"of_the_highest_filled_level": "In with 4 O has 20% (and gains 0.64 e), Zn with 3 O has 19% (and gains 0.42 e)", "closest_of_those_metals": "In–Zn at 2.65 Å, against 3.13 in the perfect film"}, "metals_about_the_emptied_site": "In2Zn2"}, "end_over_the_start_eV": {"r²SCAN": -0.16, "HSE06": -0.18, "DD-PBE0": -0.18, "HISS": -0.16, "HSE06, relaxed": -0.2}, "barrier_eV": {"r²SCAN": 1.52, "HSE06": 1.7, "DD-PBE0": 1.81, "HISS": 2.05, "HSE06, relaxed": 1.69}, "barrier's_range_across_methods": {"eV": 0.53, "percent_of_their_mean": 30}, "zero-point_change_eV": -0.02, "rates": {"100 °C": {"prefactor_THz": 80.0, "log10_of_the_rate_per_second": {"DD-PBE0": -10.6}}, "250 °C": {"prefactor_THz": 80.0, "log10_of_the_rate_per_second": {"DD-PBE0": -3.5}}, "400 °C": {"prefactor_THz": 80.0, "log10_of_the_rate_per_second": {"DD-PBE0": 0.3}}}, "notes": ["At the saddle, in r²SCAN, HSE06, HISS and relaxed HSE06, the highest filled level lies over the conduction edge or within 0.3 eV of it, so in a larger cell the band may take its electrons."]}], "notes": ["The search went on past any minimum in which its electrons stayed on the same two metals, or in the same lone pair of a Sn, Sb or Ge, and counted that as its own site."]}], "note_on_the_runs": "A run of rough relaxations has up to four, with the time of all and the steps of the longest.", "run_times": ["rough r²SCAN relaxations of a search, in our DFT code, 6 runs (153 atoms): 719 to 2,176 s each on 4 vCPUs (Intel Xeon).", "rough r²SCAN bands, with their saddles and descents, in our DFT code, 36 runs (153 atoms): 183 to 3,384 s each on 4 vCPUs (AMD EPYC, Intel Xeon).", "r²SCAN saddle search and single point, in our DFT code, 5 runs (153 atoms): 361 to 792 s each on 8 vCPUs (Intel Xeon).", "single points in HSE06, DD-PBE0, HISS, with the search for lower states, in our DFT code, 8 runs (153 atoms): 38 to 98 s each on one H100.", "HSE06 saddle search and single point, in our DFT code, 4 runs (153 atoms): 29 to 32 s each on one H100.", "r²SCAN relaxation and single point, in our DFT code, 4 runs (153 atoms): 138 to 320 s each on 8 vCPUs (AMD EPYC, Intel Xeon).", "HSE06 relaxation and single point, in our DFT code, 4 runs (153 atoms): 23 to 49 s each on one H100.", "the whole cell's rough r²SCAN force constants, by finite differences, in our DFT code, 10 runs (153 atoms): 147 to 222 s each on one H100.", "single points in r²SCAN, HSE06, DD-PBE0, HISS, with the search for lower states, in our DFT code, 7 runs (153 atoms): 37 to 55 s each on one H100."]}